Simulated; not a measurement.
{"property": "segregation of a dopant, solute or vacancy to a planar fault", "host": "Ge", "host_structure": "diamond-cubic", "fault": "extrinsic stacking fault on (1 1 1)", "guest": "Ti on a site of Ge, neutral", "series": ["Guests on sites of Ge at the extrinsic stacking fault on (1 1 1) in diamond-cubic Ge"], "definition": "A segregation energy is that of the cell with the guest at a site, less that with it at the reference, 11.1 Å from the fault's middle. A negative one means that the fault binds the guest. The record is for this charge alone, which needn't be the stable one.", "method": "r²SCAN in VASP 6.6.1, with plane waves and PAW, in a fixed periodic cell of 168 sites, in which the faults lie 23 Å apart and the guest 13.9 Å from its images. The learned potential PET-MAD, which knows no charge, relaxed 24 starts, with the guest or its neighbours pushed off each site. r²SCAN relaxed every atom, from each ideal site, shaken and without symmetry. It took the PAW files Ge and Ti_sv, and our own optimiser moved the atoms. Any Bader charges are critic2's, on VASP's grid, and any moments are within the PAW spheres. The plane waves had a cutoff of 350 eV, with Gaussian smearing of 0.01 eV, and energies are taken to zero width. The k-mesh was 2×2×1, shifted off Γ. Each final structure was run with and without spin, unless it had closed shells and a gap of over 0.4 eV, and the lower state kept. HSE06 and PBEsol repeated the main sites as single points on r²SCAN's structures, at 350 and 350 eV. The structures were scaled by 1.004 for PBEsol, which brings the pure host to that functional's own volume. HSE06 began from r²SCAN's spin, at the one k-point (¼, ¼, ¼) and with a coarser grid for the orbitals, and its energies add r²SCAN's change from those to its own mesh and grid. There is no spin–orbit coupling, and no vibration or temperature. Neighbours are listed out to 3.00 Å, or to 1.22 times the nearest one's distance if that is more. The clean fault's and the perfect crystal's values are from smaller cells, with their own meshes and cutoffs.", "known_errors": "No segregation energy has been checked against a measurement. Wider or longer cells moved ten guests' energies by 0.003 eV (3%) on average, and at most by 0.019. A search with about three times the starts, and harder shakes, changed one of 32 cases drawn at random by over 0.01 eV: an interstitial H, by 0.08. None of those guests had a lone pair. Any checks and tests that are quoted were made in another program, our DFT code, on like cells. On 33 cases in semiconductors, the two programs' segregation energies differed on average by 0.005 eV (2%) in r²SCAN and 0.004 (2%) in HSE06, and at most by 0.04 of 1.5 eV.", "segregation_energy_on_the_site_nearest_the_fault's_middle_eV": {"r2SCAN": -0.073, "HSE06": -0.062, "PBEsol": -0.085}, "agreement": "The methods agree on the sign. They span 0.023, or 31% of their mean size.", "lowest_site_near_the_fault": {"height_ang": -4.53, "segregation_energy_eV": {"r2SCAN": -0.115, "HSE06": -0.1, "PBEsol": -0.137}}, "sites": [{"height_ang": -1.23, "segregation_energy_eV": {"r2SCAN": -0.073, "HSE06": -0.062, "PBEsol": -0.085}, "r2SCAN": {"without_the_guest": {"stacking": "cubic", "neighbours_ang": "4 Ge at 2.459"}, "neighbours_ang": "3 Ge at 2.522, 1 Ge at 2.527", "move_off_the_site_ang": 0.05, "bader_charge_e": 1.3, "gap_on_a_mesh_that_misses_the_band_edges_eV": 0.7}}, {"height_ang": -2.05, "segregation_energy_eV": {"r2SCAN": -0.106, "HSE06": -0.09, "PBEsol": -0.123}, "r2SCAN": {"without_the_guest": {"stacking": "hexagonal", "neighbours_ang": "3 Ge at 2.460, 1 Ge at 2.480"}, "neighbours_ang": "1 Ge at 2.513, 3 Ge at 2.526", "move_off_the_site_ang": 0.02, "bader_charge_e": 1.3, "gap_on_a_mesh_that_misses_the_band_edges_eV": 0.75}}, {"height_ang": -4.53, "segregation_energy_eV": {"r2SCAN": -0.115, "HSE06": -0.1, "PBEsol": -0.137}, "r2SCAN": {"without_the_guest": {"stacking": "hexagonal", "neighbours_ang": "3 Ge at 2.460, 1 Ge at 2.480"}, "neighbours_ang": "1 Ge at 2.511, 3 Ge at 2.525", "move_off_the_site_ang": 0.02, "bader_charge_e": 1.3, "gap_on_a_mesh_that_misses_the_band_edges_eV": 0.76}}, {"height_ang": -5.35, "segregation_energy_eV": {"r2SCAN": -0.064}, "r2SCAN": {"without_the_guest": {"stacking": "cubic", "neighbours_ang": "4 Ge at 2.460"}, "neighbours_ang": "3 Ge at 2.523, 1 Ge at 2.534", "move_off_the_site_ang": 0.05, "bader_charge_e": 1.3, "gap_on_a_mesh_that_misses_the_band_edges_eV": 0.66}}, {"height_ang": -8.63, "segregation_energy_eV": {"r2SCAN": 0.001}, "r2SCAN": {"without_the_guest": {"stacking": "cubic", "neighbours_ang": "4 Ge at 2.460"}, "neighbours_ang": "4 Ge at 2.522", "move_off_the_site_ang": 0.01, "bader_charge_e": 1.3, "gap_on_a_mesh_that_misses_the_band_edges_eV": 0.65}}, {"height_ang": -11.09, "role": "the reference", "stands_at_eV": 0.0, "r2SCAN": {"without_the_guest": {"stacking": "cubic", "neighbours_ang": "4 Ge at 2.460"}, "neighbours_ang": "4 Ge at 2.522", "move_off_the_site_ang": 0.01, "bader_charge_e": 1.3, "gap_on_a_mesh_that_misses_the_band_edges_eV": 0.65}}], "change_in_the_fault's_energy_for_each_percent_of_those_sites_mJ_per_m2": {"about": "It's an estimate for dilute guests spread at random, with no segregation. One part sums the energies on the 8 atomic planes of Ge nearest the fault, and is uncertain by about 0.5, from the reference alone. The other is from the clean intrinsic fault's energies in our DFT code under biaxial strains of ±2%, as each per cent changes the lattice by +0.103%, taken as alike along all axes.", "r2SCAN": -7.2, "its_parts": {"from_the_sites": -8.2, "from_the_lattice": 1.0}}, "relaxation_volume_at_the_reference_from_the_cell's_pressure_r2SCAN_ang3": 7.1, "clean_fault_r2SCAN": {"energy_mJ_per_m2": 71.8, "expansion_along_the_normal_ang": 0.043, "volume_for_each_site_ang3": 22.95}, "perfect_crystal_r2SCAN": {"space_group": "Fd-3m (227)", "unstrained_cell_to_which_the_indices_refer": {"a_ang": 5.68, "b_ang": 5.68, "c_ang": 5.68, "alpha": 90.0, "beta": 90.0, "gamma": 90.0}, "bulk_modulus_at_fixed_shape_and_sites_GPa": 73, "unstrained_gap_on_its_own_denser_mesh_eV": 0.37}, "structures_r2SCAN": {"about": "The atoms are those nearest the guest, in Å from it, with z along the fault's normal.", "cell_ang": [[12.049, -6.957, 0.0], [0.0, 13.913, 0.0], [0.0, 0.0, 22.998]], "at_a_height_of_-1.23_ang": ["Ti 0.000 0.000 0.000", "Ge -0.002 2.395 -0.793", "Ge 2.073 -1.198 -0.794", "Ge -2.075 -1.196 -0.792", "Ge -0.003 0.001 2.527", "Ge -2.034 -1.172 -3.261", "Ge 2.028 -1.171 -3.264", "Ge -0.002 2.346 -3.263", "Ge 4.043 -0.003 0.053", "Ge 2.016 3.505 0.052", "Ge -2.028 -3.499 0.053", "Ge 2.025 -3.501 0.053", "Ge -4.047 -0.004 0.053", "Ge -2.020 3.507 0.053", "Ge -0.004 0.001 -4.052", "Ge 2.006 1.160 3.349", "Ge -0.003 -2.321 3.349", "Ge -2.013 1.161 3.349"], "at_the_reference": ["Ti 0.000 0.000 0.000", "Ge -0.005 -2.377 -0.836", "Ge 2.058 1.193 -0.835", "Ge -2.060 1.190 -0.833", "Ge -0.005 0.004 2.524", "Ge 4.036 0.008 0.008", "Ge -0.005 -2.336 -3.291", "Ge 2.013 -3.498 0.007", "Ge 2.021 1.173 -3.291", "Ge -2.031 1.173 -3.288", "Ge -2.020 -3.498 0.007", "Ge 2.021 3.500 0.008", "Ge -4.042 0.008 0.006", "Ge -2.028 3.498 0.005", "Ge 2.011 -1.160 3.312", "Ge -2.019 -1.160 3.312", "Ge -0.003 2.332 3.312"]}, "run_times": ["r²SCAN relaxation of the perfect crystal, in VASP (2 atoms): 169 s on 16 vCPUs (AMD EPYC).", "r²SCAN relaxation of a fault, with single points of it and of the perfect crystal, in VASP (14 atoms): 325 s on 32 vCPUs (AMD EPYC).", "a search of a guest's sites and forms on the learned potential PET-MAD (168 atoms): 107 s on 16 vCPUs (AMD EPYC).", "r²SCAN runs of the wide cell without a guest, in VASP, 2 runs (168 atoms): 332 to 1,621 s each on 32 vCPUs (AMD EPYC).", "r²SCAN relaxation and single point of a guest at one site, in VASP, 6 runs (168 atoms): 1,308 to 2,488 s each on 32 vCPUs (AMD EPYC).", "HSE06 single points on r²SCAN's structures, in VASP, 4 runs (168 atoms): 1,780 to 2,347 s each on 32 vCPUs (AMD EPYC, Intel Xeon).", "PBEsol search for the perfect crystal's volume, in VASP (2 atoms): 15 s on 16 vCPUs (AMD EPYC).", "PBEsol single points on r²SCAN's structures, in VASP, 4 runs (168 atoms): 515 to 1,487 s each on 32 vCPUs (AMD EPYC)."]}